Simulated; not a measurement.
{"property": "how strain changes a point defect's energies", "host": "zinc-blende InP", "formula": "InP", "defect": "Tc on a site of In", "symbol": "Tc_In", "method": "Plane-wave PAW DFT, in a supercell of 256 sites with one k-point away from Γ, Gaussian smearing of 0.01 eV and no symmetry, at 0 K and without vibrations, dispersion or spin–orbit coupling. Each charge starts from its own lowest site, structure and spin, which a search of many sites, rebonded shapes and random moves had found in r²SCAN and HSE06, without strain. HSE06 relaxed the atoms to 0.005 eV/Å without strain, and to 0.01 at each strain of the series. DD-r²SCAN and r²SCAN each moved the atoms again, without strain. Each method has its own lattice and elastic constants, and its cutoff's middle is 390 eV in HSE06, 570 eV in DD-r²SCAN and 570 eV in r²SCAN. DD-r²SCAN is a dielectric-dependent global hybrid on r²SCAN, whose 10.3% of exact exchange is the inverse of r²SCAN's optical permittivity. Each relaxed cell was searched for lower electronic states, with an open shell's net spin held. A strained one starts from the unstrained structure and magnetic order, so another form may come lower under strain. Dipoles come from the stress less the perfect supercell's, averaged over the defect's own symmetry. Charged formation energies have Kumagai and Oba's correction, with r²SCAN's static permittivity and its slope in the strain. Their dipoles take the band edge's own slope, in place of the program's estimated offset.", "known_error": "Against measurements, and as a share of their mean size, HSE06 missed the volumes of 12 dopants in Si, Ge, GaAs and diamond by 20% on average, the pressure shifts of 16 levels in Si, Ge, GaAs and InP by 19%, and the traceless dipoles of 6 defects in Si and diamond by 26%, with every clear sign right. Most of those levels' shifts are largely the band's own. No other host was checked, and so no oxide or nitride.", "definitions": "Strain and stress are positive in tension. The conventional cell's a lies along x and its b in the plane of x and y, and tensors are listed as xx, yy, zz, yz, xz and xy. The elastic dipole is minus the formation energy's slope in the strain, with the atoms' chemical potentials fixed. The relaxation volume is that energy's slope in the pressure, where 1 Å³ is 6.24 meV/GPa. It's the crystal's change of volume at a fixed number of sites. An atom's listed neighbours are only its nearest, and may leave out bonds that are over about a tenth longer. A charged defect's values depend on where its electrons go, and have the Fermi level tied to the valence band's top unless they name the conduction band. Where a strain splits either edge, dipoles and slopes take its mean, while the series takes the highest valence state and the lowest conduction one. Under biaxial strain the crystal is a film on the named plane with a free face, and under uniaxial stress a bar along the named direction with free sides, both by linear elasticity.", "notes": [], "host_crystal": {"space_group": "F-43m", "a_b_c_Å": {"HSE06": [5.902, 5.902, 5.902], "DD-r²SCAN": [5.892, 5.892, 5.892], "r²SCAN": [5.907, 5.907, 5.907]}, "volume_per_atom_Å3": {"HSE06": 25.7, "DD-r²SCAN": 25.57, "r²SCAN": 25.76}, "bulk_modulus_GPa": {"HSE06": 69, "DD-r²SCAN": 71, "r²SCAN": 68}, "elastic_constants_in_HSE06_GPa": {"C11": 100, "C12": 54, "C44": 47}, "band_gap_eV": {"HSE06": 1.36, "DD-r²SCAN": 1.53, "r²SCAN": 1.03}, "gap_under_pressure_meV_per_GPa": {"HSE06": 88.5, "DD-r²SCAN": 87.6, "r²SCAN": 85.4}, "dipole_to_add_per_unit_charge_for_the_conduction_band_in_HSE06_eV": [6.1, 6.1, 6.1, 0.0, 0.0, 0.0]}, "states": [{"charge": 2, "net_spin_μB": 2, "structure_in_HSE06": {"point_group_within_0.04_Å": "-43m", "in_words": "One Tc has 4 P at 2.31 Å, and lies on a site of In, which in the perfect crystal has 4 neighbours at a mean 2.56 Å. The largest moments, in μB, are 1.33 on Tc.", "nearest_atoms_Å": ["Tc 0.00 0.00 0.00", "P -1.33 -1.33 -1.33", "P 1.33 1.33 -1.33", "P 1.33 -1.33 1.33", "P -1.33 1.33 1.33"]}, "Bader_charges_and_volumes_in_HSE06": "Tc +0.64 e and 19.6 Å³; the perfect host's In +0.99 e and 21.4 Å³; the perfect host's P -0.99 e and 30.0 Å³", "elastic_dipole_eV": {"HSE06": [-3.3, -3.3, -3.3, 0.0, 0.0, 0.0], "DD-r²SCAN": [-3.3, -3.3, -3.3, 0.0, 0.0, 0.0], "r²SCAN": [-3.3, -3.3, -3.3, 0.0, 0.0, 0.0]}, "relaxation_volume_Å3": {"HSE06": -7.6, "DD-r²SCAN": -7.3, "r²SCAN": -7.7}, "relaxation_volume_with_the_Fermi_level_at_the_conduction_band_Å3": {"HSE06": 20.8, "DD-r²SCAN": 20.7, "r²SCAN": 19.7}, "slopes_of_the_formation_energy": {"meV_per_%_of_biaxial_strain": {"(0 0 1)": {"HSE06": 30, "DD-r²SCAN": 30, "r²SCAN": 30}}, "meV_per_%_of_strain_under_uniaxial_stress": {"[1 1 0]": {"HSE06": 15, "DD-r²SCAN": 15, "r²SCAN": 15}}}}, {"charge": 1, "net_spin_μB": 1, "structure_in_HSE06": {"point_group_within_0.04_Å": "-43m", "in_words": "One Tc has 4 P at 2.32 Å, and lies on a site of In, which in the perfect crystal has 4 neighbours at a mean 2.56 Å. The largest moments, in μB, are 0.73 on Tc.", "nearest_atoms_Å": ["Tc 0.00 0.00 0.00", "P -1.35 -1.33 -1.33", "P 1.35 1.33 -1.33", "P 1.35 -1.33 1.33", "P -1.35 1.33 1.33"]}, "Bader_charges_and_volumes_in_HSE06": "Tc +0.60 e and 19.8 Å³", "elastic_dipole_eV": {"HSE06": [-5.4, -5.4, -5.4, 0.0, 0.0, 0.0], "DD-r²SCAN": [-5.4, -5.4, -5.4, 0.0, 0.0, 0.0], "r²SCAN": [-5.2, -5.2, -5.2, 0.0, 0.0, 0.0]}, "relaxation_volume_Å3": {"HSE06": -12.5, "DD-r²SCAN": -12.2, "r²SCAN": -12.3}, "relaxation_volume_with_the_Fermi_level_at_the_conduction_band_Å3": {"HSE06": 1.6, "DD-r²SCAN": 1.9, "r²SCAN": 1.4}, "slopes_of_the_formation_energy": {"meV_per_%_of_biaxial_strain": {"(0 0 1)": {"HSE06": 50, "DD-r²SCAN": 49, "r²SCAN": 48}}, "meV_per_%_of_strain_under_uniaxial_stress": {"[1 1 0]": {"HSE06": 25, "DD-r²SCAN": 24, "r²SCAN": 24}}}}, {"charge": 0, "net_spin_μB": 0, "structure_in_HSE06": {"point_group_within_0.04_Å": "-43m", "in_words": "One Tc has 4 P at 2.32 Å, and lies on a site of In, which in the perfect crystal has 4 neighbours at a mean 2.56 Å.", "nearest_atoms_Å": ["Tc 0.00 0.00 0.00", "P -1.34 -1.34 -1.34", "P 1.34 1.34 -1.34", "P 1.34 -1.34 1.34", "P -1.34 1.34 1.34"]}, "Bader_charges_and_volumes_in_HSE06": "Tc +0.54 e and 20.0 Å³", "elastic_dipole_eV": {"HSE06": [-6.8, -6.8, -6.8, 0.0, 0.0, 0.0], "DD-r²SCAN": [-6.8, -6.8, -6.8, 0.0, 0.0, 0.0], "r²SCAN": [-6.6, -6.6, -6.6, 0.0, 0.0, 0.0]}, "relaxation_volume_Å3": {"HSE06": -15.6, "DD-r²SCAN": -15.2, "r²SCAN": -15.4}, "slopes_of_the_formation_energy": {"meV_per_%_of_biaxial_strain": {"(0 0 1)": {"HSE06": 63, "DD-r²SCAN": 61, "r²SCAN": 60}}, "meV_per_%_of_strain_under_uniaxial_stress": {"[1 1 0]": {"HSE06": 31, "DD-r²SCAN": 30, "r²SCAN": 30}}}}], "levels": [{"transition": "(+2/+1)", "notes": ["In r²SCAN it lies outside the gap."], "above_the_valence_band_eV": {"HSE06": 0.02, "DD-r²SCAN": 0.12, "r²SCAN": -0.04}, "growth_of_its_distance_from_the_valence_band_meV_per_GPa": {"HSE06": -31, "DD-r²SCAN": -30, "r²SCAN": -29}, "growth_of_its_distance_from_the_conduction_band_meV_per_GPa": {"HSE06": 120, "DD-r²SCAN": 118, "r²SCAN": 114}}, {"transition": "(+1/0)", "above_the_valence_band_eV": {"HSE06": 0.39, "DD-r²SCAN": 0.45, "r²SCAN": 0.25}, "growth_of_its_distance_from_the_valence_band_meV_per_GPa": {"HSE06": -19, "DD-r²SCAN": -19, "r²SCAN": -19}, "growth_of_its_distance_from_the_conduction_band_meV_per_GPa": {"HSE06": 108, "DD-r²SCAN": 107, "r²SCAN": 105}}], "agreement_of_the_methods": "Each of the defect's volumes and slopes has 3 methods. Of the 15 that aren't close to zero, they agree on every sign, and their range is a median 4% of the largest size. They agree on the order of the charges' volumes.", "series_in_HSE06": {"hydrostatic_pressure": {"volume_change_%": [-1.5, 0.0, 1.5], "pressure_GPa": [1.08, 0.0, -1.0], "band_gap_eV": [1.456, 1.364, 1.272], "charge_+2": {"change_in_formation_energy_meV": [-50, 0, 48], "the_same_at_the_conduction_band_meV": [133, 0, -137], "mean_distance_from_Tc_to_its_4_nearest_P_Å": [2.3, 2.308, 2.315]}, "charge_+1": {"change_in_formation_energy_meV": [-82, 0, 80], "the_same_at_the_conduction_band_meV": [9, 0, -12], "mean_distance_from_Tc_to_its_4_nearest_P_Å": [2.311, 2.319, 2.327]}, "charge_0": {"change_in_formation_energy_meV": [-103, 0, 100], "mean_distance_from_Tc_to_its_4_nearest_P_Å": [2.314, 2.323, 2.331]}, "(+2/+1)_above_the_valence_band_eV": [-0.011, 0.021, 0.054], "notes": ["At -1.5%, (+2/+1) lies in the valence band, so the charge +2 isn't stable in the gap there, though the supercell holds it."], "(+1/0)_above_the_valence_band_eV": [0.369, 0.389, 0.409]}, "biaxial_strain_on_(0 0 1)": {"strain_%": [-2.0, -1.0, 0.0, 1.0, 2.0], "stress_GPa": [-2.05, -0.99, 0.0, 0.94, 1.82], "volume_change_per_unit_strain": 0.93, "band_gap_eV": [1.398, 1.384, 1.364, 1.24, 1.119], "rise_of_the_valence_top_beyond_its_mean_slope_meV": [75, 36, 0, 66, 127], "what_spin–orbit_coupling_would_add_to_that_rise_meV": [-3, -2, 0, -21, -28], "charge_+2": {"change_in_formation_energy_meV": [72, 37, 0, 158, 301], "the_same_at_the_conduction_band_meV": [139, 76, 0, -90, -189], "mean_distance_from_Tc_to_its_4_nearest_P_Å": [2.299, 2.303, 2.308, 2.313, 2.317]}, "charge_+1": {"change_in_formation_energy_meV": [-34, -16, 0, 115, 223], "the_same_at_the_conduction_band_meV": [0, 3, 0, -9, -22], "mean_distance_from_Tc_to_its_4_nearest_P_Å": [2.308, 2.313, 2.319, 2.325, 2.33]}, "charge_0": {"change_in_formation_energy_meV": [-126, -63, 0, 63, 126], "mean_distance_from_Tc_to_its_4_nearest_P_Å": [2.312, 2.318, 2.323, 2.328, 2.334]}, "(+2/+1)_above_the_valence_band_eV": [-0.084, -0.032, 0.021, -0.022, -0.057], "notes": ["At -2%, -1%, +1% and +2%, (+2/+1) lies in the valence band, so the charge +2 isn't stable in the gap there, though the supercell holds it."], "(+1/0)_above_the_valence_band_eV": [0.296, 0.343, 0.389, 0.337, 0.292]}, "uniaxial_stress_along_[1 1 0]": {"strain_%": [-1.0, 0.0, 1.0], "stress_GPa": [-0.97, 0.0, 0.94], "volume_change_per_unit_strain": 0.46, "band_gap_eV": [1.339, 1.364, 1.302], "rise_of_the_valence_top_beyond_its_mean_slope_meV": [51, 0, 32], "what_spin–orbit_coupling_would_add_to_that_rise_meV": [-18, 0, -8], "charge_+2": {"change_in_formation_energy_meV": [86, 0, 78], "the_same_at_the_conduction_band_meV": [35, 0, -47], "mean_distance_from_Tc_to_its_4_nearest_P_Å": [2.306, 2.308, 2.31]}, "charge_+1": {"change_in_formation_energy_meV": [26, 0, 56], "the_same_at_the_conduction_band_meV": [0, 0, -6], "mean_distance_from_Tc_to_its_4_nearest_P_Å": [2.316, 2.319, 2.322]}, "charge_0": {"change_in_formation_energy_meV": [-31, 0, 31], "mean_distance_from_Tc_to_its_4_nearest_P_Å": [2.32, 2.323, 2.326]}, "(+2/+1)_above_the_valence_band_eV": [-0.039, 0.021, 0.0], "notes": ["At -1%, (+2/+1) lies in the valence band, so the charge +2 isn't stable in the gap there, though the supercell holds it."], "(+1/0)_above_the_valence_band_eV": [0.332, 0.389, 0.363]}}, "run_times": ["HSE06 relaxation and search for lower states of the perfect supercell, in the DFT code (256 atoms): 72 s on one H200.", "HSE06 relaxation and search for lower states, in the DFT code, 3 runs (256 atoms): 84 to 323 s each on one H100.", "HSE06 relaxations and searches for lower states under strain of the perfect supercell, in the DFT code, 3 runs (256 atoms): 112 to 225 s each on one H200.", "HSE06 relaxations and searches for lower states under strain, in the DFT code, 3 runs (256 atoms): 592 to 2,043 s each on one H100.", "DD-r²SCAN relaxation and search for lower states of the perfect supercell, in the DFT code (256 atoms): 119 s on one H200.", "DD-r²SCAN relaxation and search for lower states, in the DFT code, 3 runs (256 atoms): 155 to 545 s each on one H100.", "r²SCAN relaxation and search for lower states of the perfect supercell, in the DFT code (256 atoms): 238 s on 32 vCPUs (AMD EPYC).", "r²SCAN relaxation and search for lower states, in the DFT code, 3 runs (256 atoms): 884 to 1,720 s each on 32 vCPUs (AMD EPYC 9755)."]}